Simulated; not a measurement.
{"formula": "Au4HgP10", "space_group": "R3m", "property": "Bader charges", "method": {"name": "r²SCAN, with Bader's analysis of the density", "program": "our DFT code", "known_error": "In our tests on over 100 crystals, our DFT code's and VASP's mean charges of an element differed by 0.01 e in the median, and by about 0.3 e at most, in perchlorates, where our DFT code's match a calculation with all the electrons."}, "notes": ["Sites are numbered by element in the order of the structure's list, and are given only where an element's atoms differ by 0.05 e or more.", "A Bader charge is not an oxidation state: in a salt it's usually smaller, and in an alloy it also counts how the atoms share the space.", "Our own script averages the atoms' charges, and gives any maximum of the density on a bond between two like atoms of a non-metal or metalloid to those atoms.", "Electrons between the atoms, as in an electride, count as an atom's unless the density has a maximum there.", "The values leave out spin–orbit coupling."], "structure": {"cell": {"a": 7.395, "c": 18.43}, "sites": [["Au", "3a", 0, 0, 0], ["Au", "9b", 0.1311, 0.8689, 0.4642], ["Hg", "3a", 0, 0, 0.5893], ["P", "3a", 0, 0, 0.1294], ["P", "9b", 0.1589, 0.8411, 0.3309], ["P", "9b", 0.1704, 0.8296, 0.8349], ["P", "9b", 0.1747, 0.8253, 0.9547]], "relaxed_in": "r²SCAN", "starting_structure": "a guess, made by putting other elements into another crystal's structure, and relaxing or resizing it with learned potentials"}, "values": {"mean_charges_e": {"Au": -0.13, "Hg": 0.23, "P": 0.03}, "charges_of_unlike_sites_e": {"Au1": -0.2, "Au2": -0.1, "P1": 0.01, "P2": 0.02, "P3": 0.08, "P4": -0.01}, "mean_basin_volumes_Å3": {"Au": 22.6, "Hg": 21.6, "P": 17.9}}, "ground_state": {"method": "r²SCAN", "program": "our DFT code", "energy_above_hull_meV_per_atom": 72, "magnetic_order": "none"}, "notes_on_the_results": {"notes": ["The remaining notes are on the crystal's structure and ground state.", "The ground state's Fermi level lies about 1.0 eV below a gap of about 0.4 eV, with 2 holes between them for every 15 atoms."]}, "run_times": {"this_property": ["Our DFT code, r²SCAN single point with Bader charges (15 atoms, 7×7×7 k-mesh): 23 s on 16 vCPUs (Intel Xeon)."]}}